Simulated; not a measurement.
{"material": "P6₃mc CdS(10-10) on R-3m CaGa₂As₂(11-20)", "family": "junctions of semiconductors and insulators", "design": {"substrate": "CaGa2As2", "film": "CdS", "fit": 1}, "method": "One abrupt interface between two stoichiometric slabs in vacuum, at 0 K, with the film strained to the substrate. Indices are on the axes of each space group's standard setting. Each crystal was relaxed beforehand in r²SCAN+rVV10 in VASP. The learned potential PET-MAD ranked its faces and endings, and with D3 chose the arrangement, and but for magnetic metals and some other magnets set the film's thinning and inner displacements and each slab's far face, which DFT holds as they are. r²SCAN+rVV10 in our DFT code (PAW, 480 eV, dipole correction) relaxed up to 6 Å on each side of the interface, and the same atoms of each slab alone, for up to three pairs of endings. The values are those of the pair with the highest work of separation less the cost of its two cuts, which is the potential's less what the bare slabs gain in DFT. Band edges are those of the unstrained bulk crystals in HSE06, plus any spin–orbit shift from r²SCAN in VASP, lined up by the atoms' potentials in each slab's middle, and followed to the interface along any field there.", "check_against_measurements": {"summary": "The valence offsets were compared with published measurements on 103 pairs, whatever face was measured, and the conduction offsets on 40, many of them derived from measured gaps. They were 0.91 and 0.93 eV off (root mean square). Half of the valence offsets were within 0.38 eV, but 19 missed by over 1 eV, and the worst by 3.9 eV. Sorted afterwards, those with a face that is said to be made neutral by a partly filled plane, or with a warning of a field, did no better than predicting no change, and those with a gap of over 6 eV were about 1.2 eV off. The work and the dipole are unchecked. About a fifth of the library was added after this comparison: most of its magnets, ordered alloys and semimetals, every crystal of over 24 atoms, and those with Pr, Nd or a noble gas.", "properties": {"valence offset": {"bar": "missed, with a mean error in a change of 0.92 eV, against a bar of 0.35 and 1.76 for predicting no change", "least_change_taken_as_resolved": "0.95 eV"}, "conduction offset": {"bar": "missed, with a mean error in a change of 0.70 eV, against a bar of 0.35 and 1.42 for predicting no change", "least_change_taken_as_resolved": "0.95 eV"}}}, "known_limit": "Our DFT code often warns that a k-mesh, which is shifted off Γ, lacks the crystal's symmetry. For 107 bulk crystals with that warning, the HSE06 gaps were within 0.1 eV of VASP's. Its effect on the slabs is untested.", "warnings": ["Nothing tests how far the two crystals would react in time, or whether this interface could be grown. Other faces, endings or oxygen contents can give very different values."], "caution": "Some of these results are doubtful; see the notes after them.", "substrate": {"formula": "CaGa2As2", "space_group": "R-3m", "lattice_lengths_A": [3.976, 3.976, 24.89], "face": "(11-20)", "cells_in_the_ending": 1, "outer_planes_before_relaxing": "CaGa₂As₂, CaGa₂As₂ at 2.0 Å", "on_the_relaxed_bare_face": "each element's outermost atom lies at a depth of 0.0 Å for As, 0.2 Å for Ca and 0.5 Å for Ga", "hse06_gap_eV": 0.4, "r2scan_rvv10_gap_without_spin_orbit_coupling_eV": 0.18, "spin_orbit_coupling_included": true, "bare_ionisation_energy_eV": 3.33, "bare_electron_affinity_eV": 2.92}, "film": {"formula": "CdS", "space_group": "P6_3mc", "lattice_lengths_A": [4.149, 4.149, 6.761], "face": "(10-10)", "cells_in_the_ending": 1, "outer_planes_before_relaxing": "CdS, CdS at 1.2 Å", "on_the_relaxed_bare_face": "each element's outermost atom lies at a depth of 0.0 Å for S and 0.7 Å for Cd", "note": "The lattice lengths are the unstrained crystal's, and the bare levels the strained film's.", "hse06_gap_eV": 2.19, "r2scan_rvv10_gap_without_spin_orbit_coupling_eV": 1.59, "spin_orbit_coupling_included": true, "bare_ionisation_energy_eV": 6.71, "bare_electron_affinity_eV": 4.52}, "fit": "4 cells of CdS(10-10) on 2 of CaGa₂As₂(11-20), with [1-210] along [1-10-1], in 114.3 Å² and 216 atoms; the film is strained by +4.6% and −2.6% in the plane and −1.4% along its normal", "values": {"valence_offset_eV": -2.61, "conduction_offset_eV": -0.82, "work_of_separation_J_per_m2": 0.68, "shortest_distance_across_A": 2.37, "interface_dipole_eV": 0.77, "alignment": "a broken gap (type III), with the lower conduction edge in CdS and the higher valence edge in CaGa₂As₂"}, "standard_errors": {"valence_offset_eV": 0.2, "conduction_offset_eV": 0.2, "interface_dipole_eV": 0.2}, "definitions": {"valence_offset_eV": "The film's valence edge less the substrate's.", "conduction_offset_eV": "The film's conduction edge less the substrate's.", "work_of_separation_J_per_m2": "The energy to part the interface into two relaxed slabs, with the film still strained.", "shortest_distance_across_A": "The shortest distance between an atom of the substrate and one of the film.", "interface_dipole_eV": "How far joining raises the film's levels against the substrate's, from where a common vacuum level puts them.", "standard_errors": "Rough allowances for tied endings, a field in a slab, charge in r²SCAN's bands or a semimetal's gap on the k-mesh. They aren't statistical, and leave out the method's own error."}, "search": ["the learned potential PET-MAD, with D3's dispersion, relaxed 32 placings, and has a work of separation of 0.70 J/m² for this one", "CaGa₂As₂ ends, before relaxing and in one cell of its face, in CaGa₂As₂, CaGa₂As₂ at 2.0 Å", "CdS ends, before relaxing and in one cell of its face, in CdS, CdS at 1.2 Å"], "other_endings": [], "bonding": "shortest distance across 2.37 Å (S–Ga, the film's atom first); contacts within 1.17 times their covalent radii and 0.7 Å of both atoms' shortest: S–Ga 1.8 per nm² at 2.37–2.39 Å, Cd–As 3.5 per nm² at 2.66–2.82 Å, S–Ca 1.8 per nm² at 3.05–3.14 Å, Cd–Ca 1.8 per nm² at 3.30–3.33 Å", "structure": {"cell_A": [[2.296, 8.297, 0.0], [-13.774, 0.0, 0.0], [0.0, 0.0, 57.6]], "symbols": "Ca Ga Ga As As Ca Ga Ga As As Ca Ga Ga As As Ca Ga Ga As As Ca Ga Ga As As Ca Ga Ga As As Ca Ga Ga As As Ca Ga Ga As As Ca Ga Ga As As Ca Ga Ga As As Ca Ga Ga As As Ca Ga Ga As As Ca Ga Ga As As Ca Ga Ga As As Ca Ga Ga As As Ca Ga Ga As As Ca Ga Ga As As Ca Ga Ga As As Ca Ga Ga As As Ca Ga Ga As As Ca Ga Ga As As Ca Ga Ga As As Ca Ga Ga As As Ca Ga Ga As As Cd S Cd S Cd S Cd S Cd S Cd S Cd S Cd S Cd S Cd S Cd S Cd S Cd S Cd S Cd S Cd S Cd S Cd S Cd S Cd S Cd S Cd S Cd S Cd S Cd S Cd S Cd S Cd S Cd S Cd S Cd S Cd S Cd S Cd S Cd S Cd S Cd S Cd S Cd S Cd S Cd S Cd S Cd S Cd S Cd S Cd S Cd S Cd S", "substrate_atoms": 120, "positions_from_the_learned_potential_A": [[-3.45, 0.0, 7.44], [-12.25, 5.3, 7.68], [-6.11, 2.98, 7.7], [-1.24, 1.87, 7.22], [-3.36, 6.44, 7.21], [-4.59, 8.3, 9.22], [-2.36, 5.37, 9.24], [-2.23, 2.93, 9.25], [-4.58, 1.91, 9.32], [-0.0, 6.39, 9.31], [-1.15, 8.29, 11.33], [1.18, 5.38, 11.32], [-5.78, 2.93, 11.33], [-1.17, 1.9, 11.32], [-3.43, 6.39, 11.32], [-4.59, 8.3, 13.29], [-2.3, 5.36, 13.29], [-2.3, 2.94, 13.29], [-4.59, 1.92, 13.29], [0.0, 6.38, 13.29], [-1.15, 8.3, 15.28], [1.15, 5.36, 15.28], [-5.74, 2.94, 15.28], [-1.15, 1.92, 15.28], [-3.44, 6.38, 15.28], [-4.59, 8.3, 17.27], [-2.3, 5.36, 17.27], [-2.3, 2.94, 17.27], [-4.59, 1.92, 17.27], [0.0, 6.38, 17.27], [-1.15, 8.3, 19.26], [1.15, 5.36, 19.26], [-5.74, 2.94, 19.26], [-1.15, 1.92, 19.26], [-3.44, 6.38, 19.26], [-4.59, 8.3, 21.25], [-2.3, 5.36, 21.25], [-2.3, 2.94, 21.25], [-4.59, 1.92, 21.25], [0.0, 6.38, 21.25], [-1.15, 8.3, 23.23], [1.15, 5.36, 23.23], [-5.74, 2.94, 23.23], [-1.15, 1.92, 23.23], [-3.44, 6.38, 23.23], [-6.89, 0.01, 25.18], [-2.23, 5.39, 25.21], [-2.31, 2.93, 25.27], [-4.58, 1.88, 25.16], [0.03, 6.43, 25.19], [-3.53, 0.2, 27.38], [1.23, 5.31, 27.08], [-5.73, 2.95, 27.11], [-1.22, 1.99, 27.38], [-3.44, 6.52, 27.15], [-7.0, 0.06, 29.3], [-2.06, 5.43, 28.82], [-2.68, 3.14, 29.3], [-4.91, 2.19, 29.28], [0.14, 6.39, 28.95], [-10.33, 0.0, 7.44], [-5.36, 5.3, 7.68], [0.77, 2.98, 7.7], [-8.13, 1.87, 7.22], [-10.24, 6.44, 7.21], [2.29, 8.3, 9.22], [-9.24, 5.37, 9.24], [-9.12, 2.93, 9.25], [-11.47, 1.91, 9.32], [-6.89, 6.39, 9.31], [-8.04, 8.29, 11.33], [-5.7, 5.38, 11.32], [-12.67, 2.93, 11.33], [-8.05, 1.9, 11.32], [-10.31, 6.39, 11.32], [-11.48, 8.3, 13.29], [-9.18, 5.36, 13.29], [-9.18, 2.94, 13.29], [-11.48, 1.92, 13.29], [-6.89, 6.38, 13.29], [-8.03, 8.3, 15.28], [-5.74, 5.36, 15.28], [-12.63, 2.94, 15.28], [-8.03, 1.92, 15.28], [-10.33, 6.38, 15.28], [-11.48, 8.3, 17.27], [-9.18, 5.36, 17.27], [-9.18, 2.94, 17.27], [-11.48, 1.92, 17.27], [-6.89, 6.38, 17.27], [-8.03, 8.3, 19.26], [-5.74, 5.36, 19.26], [-12.63, 2.94, 19.26], [-8.03, 1.92, 19.26], [-10.33, 6.38, 19.26], [-11.48, 8.3, 21.25], [-9.18, 5.36, 21.25], [-9.18, 2.94, 21.25], [-11.48, 1.92, 21.25], [-6.89, 6.38, 21.25], [-8.03, 8.3, 23.23], [-5.74, 5.36, 23.23], [-12.63, 2.94, 23.23], [-8.03, 1.92, 23.23], [-10.33, 6.38, 23.23], [-0.02, 0.01, 25.31], [-9.16, 5.35, 25.24], [-9.23, 2.9, 25.23], [-11.5, 1.85, 25.2], [-6.9, 6.42, 25.13], [-8.04, 8.19, 27.28], [-5.71, 5.35, 27.01], [-12.67, 2.93, 27.16], [-8.05, 1.82, 27.18], [-10.26, 6.29, 27.34], [-11.43, 8.19, 29.29], [-8.8, 5.12, 29.22], [-9.4, 2.74, 29.09], [-11.66, 1.87, 29.11], [-6.65, 6.24, 29.03], [-10.77, 1.36, 49.69], [-6.65, 0.03, 50.39], [-6.65, 2.26, 49.22], [-9.1, 3.13, 49.11], [-8.69, 7.48, 46.68], [-4.78, 6.23, 46.74], [-7.21, 0.2, 45.59], [-9.62, 1.03, 45.63], [-10.37, 1.24, 43.21], [-4.17, 8.3, 43.18], [-6.64, 2.28, 42.05], [-9.05, 3.11, 42.08], [-8.65, 7.46, 39.66], [-4.74, 6.22, 39.63], [-7.21, 0.2, 38.51], [-9.62, 1.03, 38.54], [-10.37, 1.24, 36.12], [-4.17, 8.3, 36.09], [-6.7, 2.34, 35.12], [-9.09, 3.11, 35.02], [-8.52, 7.71, 32.39], [-4.93, 6.03, 32.61], [-6.89, 0.18, 32.58], [-9.06, 1.13, 31.34], [-2.16, 7.58, 49.69], [-11.82, 6.25, 50.39], [-0.34, 0.18, 49.22], [-2.78, 1.06, 49.11], [-2.38, 5.4, 46.68], [-12.24, 4.15, 46.74], [1.4, 6.42, 45.59], [-1.01, 7.26, 45.63], [-1.76, 7.46, 43.21], [-11.63, 6.22, 43.18], [-0.32, 0.2, 42.05], [-2.74, 1.03, 42.08], [-2.33, 5.39, 39.66], [-12.2, 4.15, 39.63], [1.4, 6.42, 38.51], [-1.01, 7.26, 38.54], [-1.76, 7.46, 36.12], [-11.63, 6.22, 36.09], [-0.23, 0.18, 34.86], [-2.65, 1.0, 35.05], [-2.52, 5.17, 32.67], [-12.14, 4.25, 32.67], [0.72, 6.34, 31.57], [-1.67, 7.31, 31.63], [-9.63, 5.51, 49.69], [-5.5, 4.17, 50.39], [-5.5, 6.4, 49.22], [-7.95, 7.28, 49.11], [-9.84, 3.33, 46.68], [-5.93, 2.08, 46.74], [-6.06, 4.35, 45.59], [-8.47, 5.18, 45.63], [-9.22, 5.39, 43.21], [-5.32, 4.15, 43.18], [-5.49, 6.42, 42.05], [-7.9, 7.26, 42.08], [-9.79, 3.31, 39.66], [-5.89, 2.07, 39.63], [-6.06, 4.35, 38.51], [-8.47, 5.18, 38.54], [-9.22, 5.39, 36.12], [-5.32, 4.15, 36.09], [-5.61, 6.41, 35.07], [-7.98, 7.32, 34.88], [-9.71, 3.33, 32.6], [-5.78, 2.37, 32.75], [-6.08, 4.29, 30.84], [-8.63, 5.33, 31.55], [-3.31, 3.43, 49.69], [-12.96, 2.1, 50.39], [0.81, 4.33, 49.22], [-1.63, 5.2, 49.11], [-3.53, 1.25, 46.68], [-13.39, 0.0, 46.74], [0.25, 2.28, 45.59], [-2.16, 3.11, 45.63], [-2.91, 3.31, 43.21], [-12.78, 2.07, 43.18], [0.83, 4.35, 42.05], [-1.59, 5.18, 42.08], [-3.48, 1.24, 39.66], [-11.06, 8.3, 39.63], [0.25, 2.28, 38.51], [-2.16, 3.11, 38.54], [-2.91, 3.31, 36.12], [-12.78, 2.07, 36.09], [0.79, 4.35, 35.07], [-1.61, 5.16, 35.02], [-3.46, 1.24, 32.7], [-11.13, 8.24, 32.25], [0.67, 2.41, 31.32], [-1.89, 2.91, 31.5]], "relaxed_positions_A": [[-3.45, 0.0, 7.44], [-12.25, 5.3, 7.68], [-6.11, 2.98, 7.7], [-1.24, 1.87, 7.22], [-3.36, 6.44, 7.21], [-4.59, 8.3, 9.22], [-2.36, 5.37, 9.24], [-2.23, 2.93, 9.25], [-4.58, 1.91, 9.32], [-0.0, 6.39, 9.31], [-1.15, 8.29, 11.33], [1.18, 5.38, 11.32], [-5.78, 2.93, 11.33], [-1.17, 1.9, 11.32], [-3.43, 6.39, 11.32], [-4.59, 8.3, 13.29], [-2.3, 5.36, 13.29], [-2.3, 2.94, 13.29], [-4.59, 1.92, 13.29], [0.0, 6.38, 13.29], [-1.15, 8.3, 15.28], [1.15, 5.36, 15.28], [-5.74, 2.94, 15.28], [-1.15, 1.92, 15.28], [-3.44, 6.38, 15.28], [-4.59, 8.3, 17.27], [-2.3, 5.36, 17.27], [-2.3, 2.94, 17.27], [-4.59, 1.92, 17.27], [0.0, 6.38, 17.27], [-1.15, 8.3, 19.26], [1.15, 5.36, 19.26], [-5.74, 2.94, 19.26], [-1.15, 1.92, 19.26], [-3.44, 6.38, 19.26], [-4.59, 8.3, 21.25], [-2.3, 5.36, 21.25], [-2.3, 2.94, 21.25], [-4.59, 1.92, 21.25], [0.0, 6.38, 21.25], [-1.15, 8.3, 23.23], [1.15, 5.36, 23.23], [-5.74, 2.94, 23.23], [-1.15, 1.92, 23.23], [-3.44, 6.38, 23.23], [-6.89, 0.01, 25.17], [-2.24, 5.39, 25.21], [-2.31, 2.94, 25.26], [-4.59, 1.88, 25.19], [0.03, 6.43, 25.21], [-3.51, 0.17, 27.36], [1.23, 5.31, 27.11], [-5.74, 2.96, 27.13], [-1.23, 1.99, 27.37], [-3.44, 6.51, 27.17], [-7.01, 0.09, 29.28], [-2.03, 5.4, 28.83], [-2.66, 3.12, 29.28], [-4.89, 2.19, 29.3], [0.14, 6.4, 28.99], [-10.33, 0.0, 7.44], [-5.36, 5.3, 7.68], [0.77, 2.98, 7.7], [-8.13, 1.87, 7.22], [-10.24, 6.44, 7.21], [2.29, 8.3, 9.22], [-9.24, 5.37, 9.24], [-9.12, 2.93, 9.25], [-11.47, 1.91, 9.32], [-6.89, 6.39, 9.31], [-8.04, 8.29, 11.33], [-5.7, 5.38, 11.32], [-12.67, 2.93, 11.33], [-8.05, 1.9, 11.32], [-10.31, 6.39, 11.32], [-11.48, 8.3, 13.29], [-9.18, 5.36, 13.29], [-9.18, 2.94, 13.29], [-11.48, 1.92, 13.29], [-6.89, 6.38, 13.29], [-8.03, 8.3, 15.28], [-5.74, 5.36, 15.28], [-12.63, 2.94, 15.28], [-8.03, 1.92, 15.28], [-10.33, 6.38, 15.28], [-11.48, 8.3, 17.27], [-9.18, 5.36, 17.27], [-9.18, 2.94, 17.27], [-11.48, 1.92, 17.27], [-6.89, 6.38, 17.27], [-8.03, 8.3, 19.26], [-5.74, 5.36, 19.26], [-12.63, 2.94, 19.26], [-8.03, 1.92, 19.26], [-10.33, 6.38, 19.26], [-11.48, 8.3, 21.25], [-9.18, 5.36, 21.25], [-9.18, 2.94, 21.25], [-11.48, 1.92, 21.25], [-6.89, 6.38, 21.25], [-8.03, 8.3, 23.23], [-5.74, 5.36, 23.23], [-12.63, 2.94, 23.23], [-8.03, 1.92, 23.23], [-10.33, 6.38, 23.23], [-0.02, -0.0, 25.27], [-9.16, 5.36, 25.23], [-9.24, 2.92, 25.2], [-11.51, 1.86, 25.21], [-6.89, 6.42, 25.14], [-8.03, 8.22, 27.26], [-5.7, 5.37, 27.03], [-12.67, 2.92, 27.18], [-8.06, 1.86, 27.18], [-10.26, 6.28, 27.33], [-11.45, 8.21, 29.23], [-8.8, 5.18, 29.22], [-9.45, 2.84, 29.0], [-11.64, 1.85, 29.14], [-6.66, 6.28, 29.05], [-10.78, 1.34, 49.72], [-6.65, 0.0, 50.41], [-6.65, 2.23, 49.25], [-9.1, 3.11, 49.14], [-8.69, 7.45, 46.7], [-4.78, 6.2, 46.77], [-7.21, 0.18, 45.62], [-9.63, 1.01, 45.65], [-10.37, 1.21, 43.24], [-4.17, 8.27, 43.21], [-6.64, 2.25, 42.08], [-9.05, 3.08, 42.11], [-8.65, 7.44, 39.69], [-4.75, 6.2, 39.66], [-7.21, 0.18, 38.53], [-9.63, 1.01, 38.57], [-10.37, 1.21, 36.15], [-4.17, 8.27, 36.12], [-6.68, 2.31, 35.1], [-9.07, 3.09, 35.07], [-8.52, 7.67, 32.38], [-4.87, 5.97, 32.63], [-6.91, 0.14, 32.57], [-9.08, 1.07, 31.42], [-2.17, 7.56, 49.72], [-11.82, 6.22, 50.41], [-0.34, 0.16, 49.25], [-2.79, 1.03, 49.14], [-2.38, 5.38, 46.7], [-12.24, 4.13, 46.77], [1.4, 6.4, 45.62], [-1.02, 7.23, 45.65], [-1.76, 7.44, 43.24], [-11.63, 6.2, 43.21], [-0.32, 0.18, 42.08], [-2.74, 1.01, 42.11], [-2.34, 5.36, 39.69], [-12.21, 4.12, 39.66], [1.4, 6.4, 38.53], [-1.02, 7.23, 38.57], [-1.76, 7.44, 36.15], [-11.63, 6.2, 36.12], [-0.22, 0.16, 34.83], [-2.64, 0.98, 35.1], [-2.45, 5.16, 32.7], [-12.09, 4.22, 32.7], [0.81, 6.31, 31.57], [-1.58, 7.29, 31.7], [-9.63, 5.48, 49.72], [-5.51, 4.15, 50.41], [-5.51, 6.38, 49.25], [-7.95, 7.25, 49.14], [-9.84, 3.3, 46.7], [-5.93, 2.06, 46.77], [-6.06, 4.33, 45.62], [-8.48, 5.16, 45.65], [-9.22, 5.36, 43.24], [-5.32, 4.12, 43.21], [-5.49, 6.4, 42.08], [-7.9, 7.23, 42.11], [-9.8, 3.29, 39.69], [-5.89, 2.05, 39.66], [-6.06, 4.33, 38.53], [-8.48, 5.16, 38.57], [-9.22, 5.36, 36.15], [-5.32, 4.12, 36.12], [-5.61, 6.38, 35.05], [-7.98, 7.29, 34.92], [-9.66, 3.29, 32.61], [-5.78, 2.31, 32.76], [-6.03, 4.29, 30.8], [-8.57, 5.28, 31.58], [-3.32, 3.41, 49.72], [-12.97, 2.08, 50.41], [0.81, 4.31, 49.25], [-1.64, 5.18, 49.14], [-3.53, 1.23, 46.7], [-13.39, -0.02, 46.77], [0.25, 2.25, 45.62], [-2.16, 3.08, 45.65], [-2.91, 3.29, 43.24], [-12.78, 2.05, 43.21], [0.82, 4.33, 42.08], [-1.59, 5.16, 42.11], [-3.48, 1.21, 39.69], [-11.06, 8.27, 39.66], [0.25, 2.25, 38.53], [-2.16, 3.08, 38.57], [-2.91, 3.29, 36.15], [-12.78, 2.05, 36.12], [0.81, 4.32, 35.06], [-1.59, 5.13, 35.08], [-3.46, 1.24, 32.72], [-11.09, 8.23, 32.26], [0.65, 2.44, 31.3], [-1.89, 2.9, 31.53]], "largest_force_eV_per_A": 0.033}, "notes_on_the_results": {"warnings": ["In r²SCAN's narrower gaps the two crystals' bands overlap, so charge that passes between them may make the offsets too small."]}, "run_times": ["structure search with the learned potential PET-MAD and D3 (216 atoms): 408 s on 16 vCPUs (AMD EPYC).", "r²SCAN+rVV10 potentials and edges of a bulk crystal in our DFT code, 2 runs (4 to 5 atoms): 5 to 6 s each on 16 vCPUs (AMD EPYC, Intel Xeon).", "HSE06 band edges of a bulk crystal in our DFT code, 2 runs (4 to 5 atoms): 18 to 23 s each on 16 vCPUs (AMD EPYC, Intel Xeon).", "r²SCAN+rVV10 relaxation of a slab in our DFT code, 3 runs (96 to 216 atoms): 65 to 968 s each on 16 vCPUs (AMD EPYC).", "r²SCAN+rVV10 single point of a slab in our DFT code (216 atoms): 383 s on 60 vCPUs (Intel Xeon).", "r²SCAN+rVV10 single point of a slab in our DFT code, 2 runs (96 to 120 atoms): 94 to 108 s each on 16 vCPUs (AMD EPYC)."]}